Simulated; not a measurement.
{"reaction": "Ga(CH3)3 + OH → Ga(CH2)(CH3)2 + H2O", "what": "Abstraction in the gas: OH takes H from C.", "about": "One reaction of two uncharged molecules in the gas. The first is a precursor for atomic layer or chemical vapour deposition, a fragment of one or the product of its earlier exchanges, and the other a co-reactant, etchant, by-product or radical that it may meet. Such reactions run where doses overlap, and are only analogues of those on a surface. The reaction was listed by rule, so the same pair may react faster in another way, and its molecules may never have been made. Each is taken as a monomer, though some, such as BH3 and many of Al's, dimerise. Formulas show which atoms are joined, and no multiple bonds.", "method": {"program": "PySCF 2.15.1, in Gaussian basis sets with density fitting. Elements beyond Kr have scalar-relativistic core potentials, and lighter ones no relativity.", "search": "The learned potential OrbMol-v2 searched each molecule's shapes, conformers and spins. It sought the path from random guesses with the bonds half made, and by drawing the free molecules together, and followed each saddle down on both sides. Isomers of one complex are taken to interconvert freely.", "structures": "The lowest few forms of each molecule and the lowest path's saddles were relaxed in ωB97X-D3(BJ), in def2-TZVP with def2-SVP on C and H. So were that path's intermediates, and the reactants' complex and the deepest one where the potential binds them by over 34 kJ/mol, in one whole spin. That functional also gave the harmonic vibrations (by finite differences), the dipoles, the Mayer bond orders and the Hirshfeld charges, whose free atoms are spherical, spin-restricted Hartree–Fock ones.", "energies": "Single points on those structures in def2-TZVPD, with no counterpoise correction. ωB97M-V is the main method, and each molecule has the spin that is lowest in it. Open shells are unrestricted, and so is a singlet saddle, pair's complex or molecule with a partly filled d shell, where ωB97X-D3(BJ) finds that lower. Those states were tested for stability only in that functional, from which the others start. The d⁰ molecules of Cr, Ru and Os were tested too, unless a doubt says otherwise, but are taken as open shells only where all four functionals prefer that by 8 kJ/mol or more, since exact exchange favours it. Other singlet molecules are restricted and untested. r²SCAN has no exact exchange, and usually puts barriers too low. Spin–orbit coupling is left out, but for the levels of free O, OH and halogen atoms, which are from separate first-order PBE0 runs in our DFT code.", "CCSD(T)": "On restricted Hartree–Fock orbitals with a frozen core, in def2-TZVPP, plus MP2's change on going to def2-QZVPP. It isn't extrapolated to a complete basis. Transition metals' outer s and p shells, and the d shells of Ga to Br and In to I, are correlated in these valence bases with no counterpoise correction, which overbinds their saddles and complexes (by up to 26 kJ/mol, or 39%, in a few tests in MP2).", "thermal_terms": "Ideal gases at 1 bar, of rigid rotors with unscaled harmonic vibrations, each in one conformer. The entropy of modes under about 100 cm⁻¹ is damped by Grimme's formula. All the methods share these terms.", "rates": "Transition-state theory from the free reactants over each saddle, with Eckart's tunnelling. That is in series with their meeting, as hard spheres 5 Å across, and with the products' parting, by detailed balance with such a meeting (or for a single product, with its falling apart at kT/h). They're forward rates, in the limit of high pressure, with any complex in a steady state. An error of 10 kJ/mol changes one eightfold at 300 °C. The shared entropies' error can be tenfold too, and isn't in the spread."}, "known_errors": ["Against measurements on small molecules, ωB97M-V missed three of our five marks. Its reaction enthalpies are off by 7 kJ/mol on average (8%) in 27 cases with no transition metal, which passed, and by 20 (24%) in 14 with one, which missed. Its 16 rates of abstraction are off threefold on average, which passed. Its 12 other rates are off twentyfold, and their changes between like cases by 106%, which missed. The worst are its only two of transition metals: Ti(NMe2)4 with NH3 is ten million times too slow, for no known reason, and Fe(CO)4 with H2, which changes spin, 20,000 times too fast. Its 20 activation energies are off by 7 kJ/mol (42%), which missed. In that order CCSD(T), which lacks that Ti case, is off by 6%, 16%, elevenfold, eightfold and 21%. Four more cases have no calculated rate. Nearly all the rates are of silanes and germanes, and none is of Mo, W, Ru, Rh or Ir, nor of an exchange between centres, a silylation, an addition to an oxo or a transfer of O.", "In 47 random cases with a rate, most of them small, a separate search from other random starts gave one over ten times higher in 1 (2%), by 300,000 times, and over ten times lower in 2.", "DFT refines only the potential's lowest saddle for a stage, unless that fails. "], "molecules": {"Ga(CH3)3": {"spin": "singlet", "reacting_bonds": ["C–H 1.10 Å, order 0.95"], "charges_e": ["Ga +0.52", "C -0.29"], "dipole_D": 0.0, "symmetry_number": 6}, "OH": {"spin": "doublet", "dipole_D": 1.75, "symmetry_number": 1}, "Ga(CH2)(CH3)2": {"spin": "doublet", "charges_e": ["Ga +0.49"], "dipole_D": 0.1, "symmetry_number": 2}, "H2O": {"spin": "singlet", "reacting_bonds": ["O–H 0.96 Å, order 1.00"], "dipole_D": 2.05, "symmetry_number": 2}}, "reaction_enthalpy_at_298_K_kJ_mol": {"ωB97M-V": -74.5, "PW6B95-D3(BJ)": -72.7, "PBE0-D3(BJ)": -74.7, "r²SCAN-D4": -80.6, "CCSD(T)": -81.1, "range": "8.4 kJ/mol, 11% of their mean size", "signs": "agree"}, "of_which_zero_point_kJ_mol": 0.5, "reaction_entropy_at_298_K_J_mol_K": 12.3, "ωB97M-V_reaction_free_energy_at_1_bar_kJ_mol": {"100 °C": -79.4, "200 °C": -81.2, "300 °C": -83.1, "400 °C": -85.1}, "paths": [{"whole_spin": "doublet", "tries": 224, "path": "The lowest found. A lower one may exist.", "stages": [{"saddle_between": "the reactants' complex and the products' complex, by descents on the potential, whose saddle is like this one", "imaginary_mode_cm-1": "1442i", "enthalpy_over_the_free_reactants_at_298_K_kJ_mol": {"ωB97M-V": -51.2, "PW6B95-D3(BJ)": -51.8, "PBE0-D3(BJ)": -61.1, "r²SCAN-D4": -80.0, "CCSD(T)": -55.8, "range": "28.8 kJ/mol, 48% of their mean size", "signs": "agree"}, "of_which_zero_point_kJ_mol": -0.9, "entropy_at_298_K_J_mol_K": -142.4, "parting": ["C–H 1.39 Å, order 0.50"], "forming": ["O–H 1.27 Å, order 0.42"], "other_bonds_between_the_two": ["Ga–O 2.01 Å, order 0.57"], "charge_on_the_first_reactants_atoms_e": 0.16, "spin_on_them": 0.95, "structure_Å": "Ga 0.00 0.00 0.00; C 0.57 -1.87 0.18; H 1.65 -1.95 0.38; H 0.35 -2.43 -0.75; H 0.03 -2.38 1.00; C -1.77 0.77 -0.30; H -2.21 0.38 -1.23; H -2.46 0.54 0.52; H -1.71 1.87 -0.39; C 1.09 1.21 1.45; H 1.47 1.25 0.11; H 0.62 2.11 1.88; H 1.76 0.71 2.17; O 1.34 0.99 -1.12; H 2.08 0.46 -1.44"}], "lowest_complexes_found": [{"what": "the reactants' complex", "enthalpy_over_the_free_reactants_at_298_K_kJ_mol": {"ωB97M-V": -155.4, "PW6B95-D3(BJ)": -156.6, "PBE0-D3(BJ)": -155.1, "r²SCAN-D4": -175.2, "range": "20.1 kJ/mol, 13% of their mean size", "signs": "agree"}, "entropy_at_298_K_J_mol_K": -112.6, "parting": ["C–H 1.09 Å, order 0.96"], "forming": ["O–H 3.02 Å, order 0.00"], "other_bonds_between_the_two": ["Ga–O 1.82 Å, order 1.07"], "charge_on_the_first_reactants_atoms_e": 0.28, "spin_on_them": 0.96}]}], "rates": {"°C": [100, 200, 300, 400], "log10_rate_constant_cm3_per_molecule_and_s": {"ωB97M-V": [-9.2, -9.2, -9.3, -9.4], "PW6B95-D3(BJ)": [-9.2, -9.2, -9.2, -9.4], "PBE0-D3(BJ)": [-9.2, -9.2, -9.2, -9.2], "r²SCAN-D4": [-9.2, -9.2, -9.1, -9.1], "CCSD(T)": [-9.2, -9.2, -9.2, -9.3], "range": [0.0, 0.0, 0.2, 0.3]}, "ωB97M-V_log10_chance_per_collision": [0.0, 0.0, -0.1, -0.3], "ωB97M-V_limited_at_300_°C_by": "the reactants' meeting, so this is only a ceiling, and the need to line up can make the real rate far lower", "ωB97M-V_tunnelling_factor_at_the_highest_saddle": [1.0, 1.0, 1.0, 1.0]}, "doubts": ["Some of these results are doubtful; see the notes after them."], "notes_on_the_results": {"doubts": ["Its highest saddle lies below the free reactants in electronic energy, where transition-state theory overstates the rate. No barrier was sought on the way into the complex before it."]}, "run_times": ["search over shapes, conformers and spins, with the learned potential OrbMol-v2, 4 runs (2 to 13 atoms): 9 to 23 s each on 4 vCPUs (Intel Xeon).", "ωB97X-D3(BJ) relaxations and vibrations, and single points in four functionals, in PySCF, 4 runs (2 to 13 atoms): 7 to 506 s each on 4 vCPUs (AMD EPYC, Intel Xeon).", "search for a reaction's path, with the learned potential OrbMol-v2, 2 runs (15 atoms): 182 to 413 s each on 16 vCPUs (AMD EPYC, Intel Xeon).", "ωB97X-D3(BJ) saddle search and vibrations, and single points in four functionals, in PySCF (15 atoms): 644 s on 8 vCPUs (AMD EPYC).", "ωB97X-D3(BJ) relaxation of a complex, its vibrations, and single points in four functionals, in PySCF (15 atoms): 727 s on 8 vCPUs (Intel Xeon).", "CCSD(T) in a triple-zeta basis, and MP2 in that and a quadruple-zeta one, in PySCF (15 atoms): 4,686 s on 32 vCPUs (AMD EPYC).", "CCSD(T) in a triple-zeta basis, and MP2 in that and a quadruple-zeta one, in PySCF (13 atoms): 567 s on 8 vCPUs (Intel Xeon).", "CCSD(T) in a triple-zeta basis, and MP2 in that and a quadruple-zeta one, in PySCF, 2 runs (2 to 3 atoms): 5 s each on 4 vCPUs (AMD EPYC).", "CCSD(T) in a triple-zeta basis, and MP2 in that and a quadruple-zeta one, in PySCF (12 atoms): 1,680 s on 16 vCPUs (AMD EPYC)."]}